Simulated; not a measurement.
{"series": "Adsorption of the hydrogen halides on hydroxylated wurtzite ZnO(10-10), with 3.0 terminal OH, 3.0 bridging OH and 3.0 H₂O per nm²", "what_changes": "the halogen", "about": "These values are gathered from the members' own records, and the series may have further members that aren't given here. A pair of members is compared in the methods that have both. The methods disagree on it if two put it in opposite orders, each by more than any stated margin, and it's otherwise too close to tell if one is within that margin. Signs are counted likewise. A percentage is null where the mean size is within the margin. Agreement between methods doesn't show that they're right.", "quantities": [{"quantity": "adsorption energy, in eV", "methods_and_checks": ["Plane-wave PAW DFT, with one adsorbate in a periodic slab's cell. A learned potential proposed the poses, r²SCAN+rVV10 relaxed the best, and the other functionals took its lowest structure, which they relaxed again on metals and left as it was elsewhere, so another form may be lower in them. Each value is for the lowest structure found in which the adsorbate stays whole, counted from the clean slab and the free adsorbate, and is negative for binding. A member that reacted in every start, or in effect in its lowest structure, is missing. Reactions weren't searched for and no barrier was calculated, so a member with no remark on a lower product may be only metastable too. Members can also differ in their cell, as each one's coverage shows, and unlike surfaces in their slab's thickness and in how fully they're ended."], "members": [{"member": "HF", "note": "0.7 per nm²; hydrogen-bonded; the search also met a lower product of a reaction, at -0.97 eV in r²SCAN+rVV10; its class is unchecked against measurements", "r²SCAN+rVV10": -0.84, "rev-vdW-DF2": -0.79, "RPBE-D3": -0.73, "HSE06-D3": -0.8, "ωB97M-V": -0.73}, {"member": "HCl", "note": "0.7 per nm²; hydrogen-bonded; the search also met a lower product of a reaction, at -1.22 eV in r²SCAN+rVV10; its class is unchecked against measurements", "r²SCAN+rVV10": -0.49, "rev-vdW-DF2": -0.45, "RPBE-D3": -0.45, "HSE06-D3": -0.48, "ωB97M-V": -0.37}], "agreement": {"margin": 0.05, "all methods": {"on_each_member's_sign": {"agree": 2, "disagree": 0}, "on_each_pair's_order": {"agree": 1, "disagree": 0}}, "rev-vdW-DF2 against r²SCAN+rVV10": {"on_each_member's_sign": {"agree": 2, "disagree": 0}, "on_each_pair's_order": {"agree": 1, "disagree": 0}, "mean_difference": 0.045, "mean_absolute_difference_as_percent_of_the_mean_size": 6.8, "mean_absolute_difference_in_changes_between_members_as_percent_of_their_mean_size": 2.9}, "RPBE-D3 against r²SCAN+rVV10": {"on_each_member's_sign": {"agree": 2, "disagree": 0}, "on_each_pair's_order": {"agree": 1, "disagree": 0}, "mean_difference": 0.075, "mean_absolute_difference_as_percent_of_the_mean_size": 11.3, "mean_absolute_difference_in_changes_between_members_as_percent_of_their_mean_size": 20.0}, "HSE06-D3 against r²SCAN+rVV10": {"on_each_member's_sign": {"agree": 2, "disagree": 0}, "on_each_pair's_order": {"agree": 1, "disagree": 0}, "mean_difference": 0.025, "mean_absolute_difference_as_percent_of_the_mean_size": 3.8, "mean_absolute_difference_in_changes_between_members_as_percent_of_their_mean_size": 8.6}, "ωB97M-V against r²SCAN+rVV10": {"on_each_member's_sign": {"agree": 2, "disagree": 0}, "on_each_pair's_order": {"agree": 1, "disagree": 0}, "mean_difference": 0.115, "mean_absolute_difference_as_percent_of_the_mean_size": 17.3, "mean_absolute_difference_in_changes_between_members_as_percent_of_their_mean_size": 2.9}}}]}